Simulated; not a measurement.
{"series": "Selective deposition: MoO₂Cl₂ [dichlorodioxomolybdenum] on a layer of butanal on each surface", "what_changes": "the surface", "about": "These values are gathered from the members' own records, and the series may have further members that aren't given here. A pair of members is compared in the methods that have both. The methods disagree on it if two put it in opposite orders, each by more than any stated margin, and it's otherwise too close to tell if one is within that margin. Signs are counted likewise. A percentage is null where the mean size is within the margin. Agreement between methods doesn't show that they're right.", "quantities": [{"quantity": "the whole precursor's adsorption energy on the full layer, in eV", "methods_and_checks": ["Plane-wave PAW DFT on slabs in the DFT code. Learned potentials proposed the structures, r²SCAN+rVV10 converged them, and any other method is a single point on those. Energies have no zero-point terms. Each member has the fastest of its searched reactions, by transition-state theory at 250 °C and 10 Pa, so the sort can change along the series. A product can fall back until its by-product leaves, or until a further step uses it up, which is assumed to take a second. An H atom that splits off an arriving molecule on a metal is assumed not to return. The layer is one packing in a small periodic cell, on an ideal slab, and a missing molecule repeats in every cell. A real layer has a range of gaps, and boundaries and dirt, and can spread aside to make room. A co-reactant can also change it, as by hydrolysing a silane's remaining ligands. So these numbers don't say whether a real film grows. No barrier in a layer has been checked against a measurement. Forty cases on layers were searched again, from another seed and with twice the effort. In r²SCAN+rVV10, 76 bound states moved by 0.06 eV on average (5% of the binding), and three were lower by 0.2 to 0.9 eV. 126 reactions' tops moved by 0.15 eV (13% of their mean distance from the gas's level): 12 were lower by 0.2 to 1.3 eV, and 14 higher by 0.2 to 1.0. So the fastest rate at 250 °C moved over a hundredfold on 17 of 75 faces. Both searches share their potentials and their rules for sites, and can miss the same path. These are calculated steps on ideal slabs, and no forecast of whether or where a film grows, even where the methods agree. A rule that we built on such steps called 22 of 50 published cases of selective deposition rightly (44%), where always saying “no selectivity” gets 25."], "members": [{"member": "bare C54-TiSi₂(001)", "r²SCAN+rVV10": -2.07, "rev-vdW-DF2": -1.82, "optB88-vdW": -1.98}, {"member": "bare Pt(111)", "r²SCAN+rVV10": -0.41, "rev-vdW-DF2": -0.34, "optB88-vdW": -0.49}, {"member": "bare Ru(0001)", "r²SCAN+rVV10": -1.4, "rev-vdW-DF2": -1.09, "optB88-vdW": -1.36}, {"member": "bare TiN(100)", "note": "It binds more strongly beyond a barrier to its entry.", "r²SCAN+rVV10": -0.6, "rev-vdW-DF2": -0.52, "optB88-vdW": -0.76}, {"member": "bare W(110)", "r²SCAN+rVV10": -1.62, "rev-vdW-DF2": -1.1, "optB88-vdW": -1.35}, {"member": "hydroxylated monoclinic ZrO₂(-111), with 4.5 bridging OH per nm²", "note": "It binds more strongly beyond a barrier to its entry.", "r²SCAN+rVV10": -1.43, "rev-vdW-DF2": -1.07, "optB88-vdW": -1.3, "HSE06-D3(BJ)": -1.44, "ωB97M-V": -1.42}]}, {"quantity": "the energy of the fastest reaction's top on the full layer, from the reactants, in eV", "methods_and_checks": ["Plane-wave PAW DFT on slabs in the DFT code. Learned potentials proposed the structures, r²SCAN+rVV10 converged them, and any other method is a single point on those. Energies have no zero-point terms. Each member has the fastest of its searched reactions, by transition-state theory at 250 °C and 10 Pa, so the sort can change along the series. A product can fall back until its by-product leaves, or until a further step uses it up, which is assumed to take a second. An H atom that splits off an arriving molecule on a metal is assumed not to return. The layer is one packing in a small periodic cell, on an ideal slab, and a missing molecule repeats in every cell. A real layer has a range of gaps, and boundaries and dirt, and can spread aside to make room. A co-reactant can also change it, as by hydrolysing a silane's remaining ligands. So these numbers don't say whether a real film grows. No barrier in a layer has been checked against a measurement. Forty cases on layers were searched again, from another seed and with twice the effort. In r²SCAN+rVV10, 76 bound states moved by 0.06 eV on average (5% of the binding), and three were lower by 0.2 to 0.9 eV. 126 reactions' tops moved by 0.15 eV (13% of their mean distance from the gas's level): 12 were lower by 0.2 to 1.3 eV, and 14 higher by 0.2 to 1.0. So the fastest rate at 250 °C moved over a hundredfold on 17 of 75 faces. Both searches share their potentials and their rules for sites, and can miss the same path. These are calculated steps on ideal slabs, and no forecast of whether or where a film grows, even where the methods agree. A rule that we built on such steps called 22 of 50 published cases of selective deposition rightly (44%), where always saying “no selectivity” gets 25."], "members": [{"member": "bare C54-TiSi₂(001)", "note": "MoO₂Cl₂ → MoOCl₂* + O*. It's taken to have no barrier, which DFT didn't test. Somewhere on its path inhibitors have moved across the face, with no barrier calculated for that. Somewhere on its path other bonds changed too, or an inhibitor was pushed up."}, {"member": "bare Pt(111)", "note": "The products of scission of its Mo–Cl bond didn't keep their bonds as DFT relaxed them. The products of an attack at the O that anchors the inhibitor, with a ligand going to the face's Pt didn't keep their bonds as DFT relaxed them."}, {"member": "bare Ru(0001)", "note": "[C₄H₇O]* + MoO₂Cl₂ → Cl* + [C₄H₇O]MoO₂Cl*, where the inhibitor's group is in square brackets. Its top is a constrained structure, and no saddle.", "r²SCAN+rVV10": -1.8, "rev-vdW-DF2": -1.49, "optB88-vdW": -1.82}, {"member": "bare TiN(100)", "note": "MoO₂Cl₂ → MoO₂Cl* + Cl*. Its top is a constrained structure, and no saddle.", "r²SCAN+rVV10": 0.22, "rev-vdW-DF2": 0.52, "optB88-vdW": 0.2}, {"member": "bare W(110)", "note": "MoO₂Cl₂ → MoOCl₂* + O*. Somewhere on its path inhibitors have moved across the face, with no barrier calculated for that.", "r²SCAN+rVV10": -2.08, "rev-vdW-DF2": -1.29, "optB88-vdW": -1.54}, {"member": "hydroxylated monoclinic ZrO₂(-111), with 4.5 bridging OH per nm²", "note": "[C₄H₈O]H* + MoO₂Cl₂ → [C₄H₈O]MoO₂Cl* + HCl, where the inhibitor's group is in square brackets.", "r²SCAN+rVV10": -1.15, "rev-vdW-DF2": -0.81, "optB88-vdW": -1.03, "HSE06-D3(BJ)": -1.1, "ωB97M-V": -1.07}]}, {"quantity": "the whole precursor's adsorption energy on the layer with one molecule missing, in eV", "methods_and_checks": ["Plane-wave PAW DFT on slabs in the DFT code. Learned potentials proposed the structures, r²SCAN+rVV10 converged them, and any other method is a single point on those. Energies have no zero-point terms. Each member has the fastest of its searched reactions, by transition-state theory at 250 °C and 10 Pa, so the sort can change along the series. A product can fall back until its by-product leaves, or until a further step uses it up, which is assumed to take a second. An H atom that splits off an arriving molecule on a metal is assumed not to return. The layer is one packing in a small periodic cell, on an ideal slab, and a missing molecule repeats in every cell. A real layer has a range of gaps, and boundaries and dirt, and can spread aside to make room. A co-reactant can also change it, as by hydrolysing a silane's remaining ligands. So these numbers don't say whether a real film grows. No barrier in a layer has been checked against a measurement. Forty cases on layers were searched again, from another seed and with twice the effort. In r²SCAN+rVV10, 76 bound states moved by 0.06 eV on average (5% of the binding), and three were lower by 0.2 to 0.9 eV. 126 reactions' tops moved by 0.15 eV (13% of their mean distance from the gas's level): 12 were lower by 0.2 to 1.3 eV, and 14 higher by 0.2 to 1.0. So the fastest rate at 250 °C moved over a hundredfold on 17 of 75 faces. Both searches share their potentials and their rules for sites, and can miss the same path. These are calculated steps on ideal slabs, and no forecast of whether or where a film grows, even where the methods agree. A rule that we built on such steps called 22 of 50 published cases of selective deposition rightly (44%), where always saying “no selectivity” gets 25."], "members": [{"member": "bare C54-TiSi₂(001)", "r²SCAN+rVV10": -3.37, "rev-vdW-DF2": -2.98, "optB88-vdW": -3.14}, {"member": "bare Pt(111)", "note": "It binds more strongly beyond a barrier to its entry.", "r²SCAN+rVV10": -0.7, "rev-vdW-DF2": -0.31, "optB88-vdW": -0.54}, {"member": "bare Ru(0001)", "r²SCAN+rVV10": -3.28, "rev-vdW-DF2": -2.73, "optB88-vdW": -2.78}, {"member": "bare TiN(100)", "r²SCAN+rVV10": -2.19, "rev-vdW-DF2": -1.49, "optB88-vdW": -1.86}, {"member": "bare W(110)", "r²SCAN+rVV10": -4.26, "rev-vdW-DF2": -3.67, "optB88-vdW": -3.75}, {"member": "hydroxylated monoclinic ZrO₂(-111), with 4.5 bridging OH per nm²", "r²SCAN+rVV10": -2.22, "rev-vdW-DF2": -1.88, "optB88-vdW": -2.1, "HSE06-D3(BJ)": -2.51}]}, {"quantity": "the energy of the fastest reaction's top on the layer with one molecule missing, from the reactants, in eV", "methods_and_checks": ["Plane-wave PAW DFT on slabs in the DFT code. Learned potentials proposed the structures, r²SCAN+rVV10 converged them, and any other method is a single point on those. Energies have no zero-point terms. Each member has the fastest of its searched reactions, by transition-state theory at 250 °C and 10 Pa, so the sort can change along the series. A product can fall back until its by-product leaves, or until a further step uses it up, which is assumed to take a second. An H atom that splits off an arriving molecule on a metal is assumed not to return. The layer is one packing in a small periodic cell, on an ideal slab, and a missing molecule repeats in every cell. A real layer has a range of gaps, and boundaries and dirt, and can spread aside to make room. A co-reactant can also change it, as by hydrolysing a silane's remaining ligands. So these numbers don't say whether a real film grows. No barrier in a layer has been checked against a measurement. Forty cases on layers were searched again, from another seed and with twice the effort. In r²SCAN+rVV10, 76 bound states moved by 0.06 eV on average (5% of the binding), and three were lower by 0.2 to 0.9 eV. 126 reactions' tops moved by 0.15 eV (13% of their mean distance from the gas's level): 12 were lower by 0.2 to 1.3 eV, and 14 higher by 0.2 to 1.0. So the fastest rate at 250 °C moved over a hundredfold on 17 of 75 faces. Both searches share their potentials and their rules for sites, and can miss the same path. These are calculated steps on ideal slabs, and no forecast of whether or where a film grows, even where the methods agree. A rule that we built on such steps called 22 of 50 published cases of selective deposition rightly (44%), where always saying “no selectivity” gets 25."], "members": [{"member": "bare C54-TiSi₂(001)", "note": "MoO₂Cl₂ → MoO₂Cl* + Cl*. Somewhere on its path inhibitors have moved across the face, with no barrier calculated for that. Somewhere on its path other bonds changed too, or an inhibitor was pushed up.", "r²SCAN+rVV10": -2.42, "rev-vdW-DF2": -2.15, "optB88-vdW": -2.3}, {"member": "bare Pt(111)", "note": "[C₄H₇O]* + MoO₂Cl₂ → Cl* + [C₄H₇O]MoO₂Cl*, where the inhibitor's group is in square brackets. Its top is a constrained structure, and no saddle.", "r²SCAN+rVV10": -0.14, "rev-vdW-DF2": 0.18, "optB88-vdW": -0.07}, {"member": "bare Ru(0001)", "note": "MoO₂Cl₂ → MoO₂Cl* + Cl*. It's taken to have no barrier, which DFT didn't test. Somewhere on its path inhibitors have moved across the face, with no barrier calculated for that."}, {"member": "bare TiN(100)", "note": "The products of scission of its Mo–Cl bond didn't keep their bonds as DFT relaxed them. The products of an attack at the O that anchors the inhibitor, with a ligand going to the face's Ti were only the bound precursor, with a bridging ligand."}, {"member": "bare W(110)", "note": "MoO₂Cl₂ → its products* (Mo–Cl parted). It's taken to have no barrier, which DFT didn't test."}, {"member": "hydroxylated monoclinic ZrO₂(-111), with 4.5 bridging OH per nm²", "note": "O–H* + MoO₂Cl₂ → O–MoO₂Cl* + HCl, where the product has changes beyond this equation (1 more Cl parted from the Mo). Its top is a constrained structure, and no saddle. Somewhere on its path other bonds changed too, or an inhibitor was pushed up. Its products apart lie higher still.", "r²SCAN+rVV10": -1.42, "rev-vdW-DF2": -1.07, "optB88-vdW": -1.29, "HSE06-D3(BJ)": -1.49}]}]}